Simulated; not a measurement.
{"formula": "Lu2Rh3Cd", "space_group": "P-3m1", "property": "Bader charges", "method": {"name": "r²SCAN, with Bader's analysis of the density", "program": "our DFT code", "known_error": "In our tests on over 100 crystals, our DFT code's and VASP's mean charges of an element differed by 0.01 e in the median, and by about 0.3 e at most, in perchlorates, where our DFT code's match a calculation with all the electrons."}, "notes": ["A Bader charge is not an oxidation state: in a salt it's usually smaller, and in an alloy it also counts how the atoms share the space.", "Our own script averages the atoms' charges, and gives any maximum of the density on a bond between two like atoms of a non-metal or metalloid to those atoms.", "Electrons between the atoms, as in an electride, count as an atom's unless the density has a maximum there."], "values": {"mean_charges_e": {"Lu": 1.57, "Rh": -1.09, "Cd": 0.13}, "mean_basin_volumes_Å3": {"Lu": 13.3, "Rh": 20.7, "Cd": 16.7}}, "structure": {"cell": {"a": 4.656, "c": 5.614}, "sites": [["Lu", "2d", "1/3", "2/3", 0.1848], ["Rh", "1a", 0, 0, 0], ["Rh", "2d", "1/3", "2/3", 0.68], ["Cd", "1b", 0, 0, 0.5]], "relaxed_in": "r²SCAN", "starting_structure": "a guess, made by putting other elements into another crystal's structure, and relaxing or resizing it with learned potentials"}, "ground_state": {"method": "r²SCAN", "program": "our DFT code", "energy_above_hull_meV_per_atom": 0, "magnetic_order": "none"}, "run_times": {"this_property": ["Our DFT code, r²SCAN single point with Bader charges (6 atoms, 972 k-points): 15 s on 4 vCPUs (AMD EPYC)."]}}